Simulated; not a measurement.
{"formula": "Cs2HgF6", "space_group": "P6_3mc", "property": "band gap", "method": {"name": "HSE06, without phonons or spin–orbit coupling, but for the values that name the coupling", "program": "dft", "known_error": "We have no test on such magnets, and in our tests on 44 magnetic insulators of 3d metals HSE06 missed the measured gap by 0.7 eV on average."}, "notes": ["Whether the gap is direct is judged in the zone of the magnetic cell, which is twice as large as the crystal's primitive cell and folds its bands.", "That is with the moments along c, and is only an estimate, since a magnet's band edges may be other states in the two methods.", "The remaining notes are on the crystal's structure and ground state.", "r²SCAN can choose the wrong magnetic order, or give one to a crystal that really has none."], "caution": "The crystal's structure or ground state is in some doubt; see the notes after the results.", "structure": {"cell": {"a": 6.415, "c": 10.229}, "sites": [["Cs", "2a", 0, 0, 0], ["Cs", "2b", "1/3", "2/3", 0.2304], ["Hg", "2b", "1/3", "2/3", 0.8448], ["F", "6c", 0.174, 0.826, 0.7378], ["F", "6c", 0.4848, 0.5152, 0.9643]], "relaxed_in": "r²SCAN", "starting_structure": "a guess, made by putting other elements into another crystal's structure, and relaxing or resizing it with learned potentials"}, "values": {"band_gap_eV": 2.62, "gap_type": "indirect, but nearly direct", "least_direct_gap_eV": 2.65, "band_gap_with_spin_orbit_eV": 2.56, "sizes_of_the_largest_moments_within_atomic_spheres_μB": {"Hg": 0.59, "F": 0.26}}, "ground_state": {"method": "r²SCAN", "program": "dft", "energy_above_hull_meV_per_atom": 0, "band_gap_eV": 1.28, "band_gap_with_spin_orbit_eV": 1.22, "magnetic_order": "antiferromagnetic"}, "notes_on_the_results": {"notes": ["The gap with spin–orbit coupling is HSE06's, less the 0.06 eV that the coupling takes from the gap in r²SCAN on this structure.", "The remaining notes are on the crystal's structure and ground state.", "Learned potentials relaxed some other structures of this formula and put them higher, and DFT didn't calculate them, so one may still be lower."]}, "run_times": {"this_property": ["HSE06 single point with band energies (36 atoms, 12 k-points, bands at 7 k-points, spin-polarised): 2.4 min on 32 vCPUs (Intel Xeon)."]}}